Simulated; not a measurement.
{"subject": "Diffusion of Au along the coincidence interface of Rh(111) with Al-terminated α-Al2O3(0001)", "series": ["Solutes and the host's own atoms diffusing along the coincidence interface of Rh(111) with Al-terminated α-Al2O3(0001), in which the moving element changes", "Diffusion of Au along interfaces of Rh (fcc), in which the liner or cap changes"], "method": "Plane-wave PAW r²SCAN, at a cutoff of 540 eV, with no spin–orbit coupling, zero-point energy, tunnelling or entropy. The periodic cell has 164 sites and one defect, 9.3 Å from its images. Its size is fixed, as are the atoms at its second interface, 15.2 Å away through the Rh and 9.7 Å on the other side. The perfect crystal's cell has 108 sites, and meshes that are about as dense. A learned potential proposed the defect's forms and the hops between them, some of several atoms at once, from 4.5 Å into the Rh, where heights are negative, to 1.0 Å beyond the interface. The guest wasn't tried on the sites of the Al2O3 or inside that, where it may lie lower. An optimiser of ours then relaxed on r²SCAN's forces the forms that might be lowest, and the forms and saddles of the lowest routes, aiming at 0.03 eV/Å, on 6 k-points and with a Gaussian smearing of 0.25 eV. Those runs had no spin. Hops in which atoms pass from site to site in a ring round the cell were left out. Each relaxed hop was traced from end to end, in steps that move no atom by more than about 1 Å, so a short one may have no points but its ends and its top. No frequencies were calculated. Each energy is a single point on 33 k-points, with a search for lower electronic states, extrapolated from a smearing of 0.15 eV. There the program solves a few k-points and interpolates to the rest, and the search's trials take a coarser mesh. The other methods are such single points on r²SCAN's deciding structures, on 33 k-points, scaled to their own volume of Rh: PBEsol (510 eV, lengths × 0.9943) and RPBE (510 eV, lengths × 1.0142). Lengths, charges and moments are r²SCAN's. A route is a chain of hops that carries Au on without end, at least partly along the named direction, and its migration barrier is its highest point over that defect's lowest form. A guest and its vacancy or extra atom travel together, within about half the cell's width, so routes on which they part are left out. Each activation energy counts from the lowest state in its own cell, so where the interface binds the mover it can have a higher one than the crystal and still carry more. An activation energy adds the cost of forming that defect from the lowest state of Au in the same cell, with the host's atoms taken from or given to the perfect crystal.", "known_errors": "In random cases without a gap, a second search, twice as hard and on another potential, changed the easiest direction's value by 0.03 eV on average (2% of the mean value), and by over 0.1 eV in 4 of 32, and the other direction's by 0.02 eV on average (1% of the mean value), and by over 0.1 eV in 3 of 32. In tests, mostly of metals' grain boundaries, a new search in a cell of about twice the area changed the easiest direction's value by 0.15 eV on average (8% of the mean value), and by over 0.1 eV in 7 of 12, and the other direction's by 0.13 eV on average (6% of the mean value), and by over 0.1 eV in 3 of 11. One ordered boundary or interface at 0 K isn't a real one, which is more disordered and has many routes.", "lab_check": "This sort missed its lab check, of activation energies along wires' interfaces. Differences between liners or caps were off by 0.39 eV, or 128% of their measured size. Real liners and caps are often amorphous, and ours are crystals.", "clean_interface": {"method": "r²SCAN", "surface_cells_of_wire_and_partner": [3, 1], "angle_between_their_shortest_lattice_vectors_deg": 30.0, "wire_strain_percent": 0, "partner_principal_strains_percent": [-2.2, -2.2], "wire_thickness_A": 15.2, "partner_thickness_A": 9.7, "wire_atoms_in_a_full_layer": 12, "wire_atoms_added_at_the_interface": 0, "wires_outer_layers": [{"atoms": 12, "spacing_from_the_partners_first_layer_A": 1.94}], "pairs_across_the_interface": {"Rh-Al": {"shortest_A": 2.54, "within_3.16_A": {"pairs_per_nm2": 16.0, "mean_A": 2.54}}, "Rh-O": {"shortest_A": 2.33, "within_2.5_A": {"pairs_per_nm2": 16.0, "mean_A": 2.33}}}, "work_of_separation_J_m2": 1.43, "work_of_parting_one_layer_within_the_wire_J_m2": 4.7, "found_by": "learned potentials' searches over translations and the number of the wire's atoms, with the lowest forms relaxed in r²SCAN. The orientation and termination were chosen, and the interface was kept sharp.", "works_between_the_materials": "They're of this form in a slab with the oxide's far face bare, since a second interface raises them."}, "in_the_perfect_crystal": [{"defect": "Au on a site", "searched": {"PET-MAD": {"starts": 5, "forms": 1}, "r²SCAN": {"forms": 1}}, "forms": [{"form": "A", "Au": {"neighbours_A": {"Rh": [2.73, 2.73, 2.73, 2.73, 2.73, 2.73, 2.73, 2.73, 2.73, 2.73, 2.73, 2.73]}, "next_atom_beyond_those_A": 3.8, "Voronoi_volume_A3": 14.4, "from_the_nearest_Rh_site_A": 0.0, "Bader_charge_e": -0.27}, "over_the_lowest_form_eV": {"r²SCAN": 0.0}}], "lowest_form_over_the_lowest_state_of_Au_here_eV": {"r²SCAN": 0.0, "PBEsol": 0.0, "RPBE": 0.0}}, {"defect": "Au in place of Rh, with one Rh vacancy", "searched": {"PET-MAD": {"starts": 20, "forms": 5, "paths": 8}, "r²SCAN": {"forms": 2, "paths": 2, "further_tops_looked_at": 1}}, "forms": [{"form": "A", "Au": {"neighbours_A": {"Rh": [2.68, 2.68, 2.68, 2.68, 2.72, 2.72, 2.76, 2.76, 2.77, 2.77, 2.83]}, "next_atom_beyond_those_A": 3.69, "Voronoi_volume_A3": 15.6, "from_the_nearest_Rh_site_A": 0.11, "Bader_charge_e": -0.27}, "emptiest_Rh_site_before_it_was_emptied": {"neighbours_A": {"Rh": [2.69, 2.69, 2.69, 2.69, 2.69, 2.69, 2.69, 2.69, 2.69, 2.69, 2.69, 2.69]}, "next_atom_beyond_those_A": 3.8, "Voronoi_volume_A3": 13.7}, "nearest_atom_to_that_site_now_A": 2.58, "Au_to_that_A": 2.58, "over_the_lowest_form_eV": {"r²SCAN": 0.0}}, {"form": "B", "Au": {"neighbours_A": {"Rh": [2.73, 2.73, 2.73, 2.73, 2.73, 2.73, 2.73, 2.73, 2.74, 2.74, 2.75, 2.75]}, "next_atom_beyond_those_A": 3.79, "Voronoi_volume_A3": 14.4, "from_the_nearest_Rh_site_A": 0.01, "Bader_charge_e": -0.28}, "emptiest_Rh_site_before_it_was_emptied": {"neighbours_A": {"Rh": [2.69, 2.69, 2.69, 2.69, 2.69, 2.69, 2.69, 2.69, 2.69, 2.69, 2.69, 2.69]}, "next_atom_beyond_those_A": 3.8, "Voronoi_volume_A3": 13.7}, "nearest_atom_to_that_site_now_A": 2.61, "Au_to_that_A": 4.64, "over_the_lowest_form_eV": {"r²SCAN": 0.19}}], "lowest_form_over_the_lowest_state_of_Au_here_eV": {"r²SCAN": 1.56, "PBEsol": 1.79, "RPBE": 1.46}, "main_hops": [{"hop": 1, "between_forms": ["A", "A"], "atoms_that_move_A": [["Au", 2.48]], "Au_at_the_top": {"neighbours_A": {"Rh": [2.52, 2.52, 2.52, 2.52, 2.95, 2.95, 2.95, 2.95]}, "next_atom_beyond_those_A": 3.53, "Voronoi_volume_A3": 17.9, "Bader_charge_e": -0.18}, "top_over_its_two_ends_eV": {"r²SCAN": [1.28, 1.28]}, "top_over_the_lowest_form_eV": {"r²SCAN": 1.28}}, {"hop": 2, "between_forms": ["A", "B"], "atoms_that_move_A": [["Rh", 2.57]], "Rh_at_the_top": {"neighbours_A": {"Rh": [2.46, 2.46, 2.46, 2.47, 2.89, 2.9, 2.91, 2.93]}, "next_atom_beyond_those_A": 3.46, "Voronoi_volume_A3": 17.2, "Bader_charge_e": 0.08}, "top_over_its_two_ends_eV": {"r²SCAN": [1.88, 1.69]}, "top_over_the_lowest_form_eV": {"r²SCAN": 1.88}}], "lowest_route_in_any_direction": {"hops_in_a_repeat": 7, "repeat_A": 2.69, "highest_hop": 2, "migration_barrier_eV": {"r²SCAN": 1.88, "PBEsol": 2.02, "RPBE": 1.74}}}, {"defect": "Au as an interstitial, or on a site beside an interstitial Rh atom", "not_calculated": "The learned potential put this defect's forms, and any routes that it found, over 1 eV above another's."}], "at_the_interface": [{"defect": "Au on a site", "searched": {"PET-MAD": {"starts": 20, "forms": 4}, "r²SCAN": {"forms": 3}}, "forms": [{"form": "A", "Au": {"height_A": -1.01, "neighbours_A": {"O": [2.54], "Al": [2.54], "Rh": [2.67, 2.67, 2.69, 2.7, 2.72, 2.72, 2.73, 2.8, 2.8]}, "next_atom_beyond_those_A": 3.5, "Voronoi_volume_A3": 14.5, "from_the_nearest_Rh_site_A": 0.08, "Bader_charge_e": -0.36, "moment_muB": 0.0}, "over_the_lowest_form_eV": {"r²SCAN": 0.0}}], "lowest_form_over_the_lowest_state_of_Au_here_eV": {"r²SCAN": 0.0, "PBEsol": 0.0, "RPBE": 0.0}}, {"defect": "Au in place of Rh, with one Rh vacancy", "searched": {"PET-MAD": {"starts": 82, "forms": 50, "paths": 128}, "r²SCAN": {"forms": 7, "paths": 9, "further_tops_looked_at": 4}}, "forms": [{"form": "A", "Au": {"height_A": -0.99, "neighbours_A": {"O": [2.52], "Al": [2.55], "Rh": [2.64, 2.66, 2.71, 2.73, 2.74, 2.76, 2.76, 2.84]}, "next_atom_beyond_those_A": 3.46, "Voronoi_volume_A3": 15.8, "from_the_nearest_Rh_site_A": 0.14, "Bader_charge_e": -0.33, "moment_muB": 0.0}, "emptiest_Rh_site_before_it_was_emptied": {"height_A": -0.97, "neighbours_A": {"O": [2.33], "Al": [2.54], "Rh": [2.61, 2.61, 2.62, 2.62, 2.66, 2.67, 2.71, 2.84, 2.84]}, "next_atom_beyond_those_A": 3.47, "Voronoi_volume_A3": 13.5}, "nearest_atom_to_that_site_now_A": 2.37, "Au_to_that_A": 2.49, "over_the_lowest_form_eV": {"r²SCAN": 0.0}}, {"form": "B", "Au": {"height_A": -0.99, "neighbours_A": {"O": [2.5], "Al": [2.55], "Rh": [2.64, 2.67, 2.71, 2.74, 2.74, 2.76, 2.77, 2.84]}, "next_atom_beyond_those_A": 3.42, "Voronoi_volume_A3": 15.8, "from_the_nearest_Rh_site_A": 0.15, "Bader_charge_e": -0.32, "moment_muB": 0.0}, "emptiest_Rh_site_before_it_was_emptied": {"height_A": -0.97, "neighbours_A": {"O": [2.33], "Al": [2.54], "Rh": [2.61, 2.61, 2.62, 2.62, 2.66, 2.67, 2.71, 2.84, 2.84]}, "next_atom_beyond_those_A": 3.47, "Voronoi_volume_A3": 13.5}, "nearest_atom_to_that_site_now_A": 2.37, "Au_to_that_A": 2.47, "over_the_lowest_form_eV": {"r²SCAN": 0.02}}, {"form": "C", "Au": {"height_A": -0.98, "neighbours_A": {"O": [2.49], "Al": [2.59], "Rh": [2.63, 2.64, 2.67, 2.7, 2.72, 2.77, 2.85, 2.92]}, "next_atom_beyond_those_A": 3.43, "Voronoi_volume_A3": 15.8, "from_the_nearest_Rh_site_A": 0.07, "Bader_charge_e": -0.3, "moment_muB": 0.0}, "emptiest_Rh_site_before_it_was_emptied": {"height_A": -0.97, "neighbours_A": {"O": [2.33], "Al": [2.54], "Rh": [2.61, 2.61, 2.62, 2.62, 2.66, 2.67, 2.71, 2.84, 2.84]}, "next_atom_beyond_those_A": 3.47, "Voronoi_volume_A3": 13.5}, "nearest_atom_to_that_site_now_A": 2.38, "Au_to_that_A": 2.55, "over_the_lowest_form_eV": {"r²SCAN": 0.03}}, {"form": "D", "Au": {"height_A": -0.98, "neighbours_A": {"O": [2.48], "Al": [2.59], "Rh": [2.63, 2.64, 2.67, 2.71, 2.72, 2.78, 2.86, 2.93]}, "next_atom_beyond_those_A": 3.42, "Voronoi_volume_A3": 15.8, "from_the_nearest_Rh_site_A": 0.07, "Bader_charge_e": -0.29, "moment_muB": 0.0}, "emptiest_Rh_site_before_it_was_emptied": {"height_A": -0.97, "neighbours_A": {"O": [2.33], "Al": [2.54], "Rh": [2.61, 2.61, 2.62, 2.62, 2.66, 2.67, 2.71, 2.84, 2.84]}, "next_atom_beyond_those_A": 3.47, "Voronoi_volume_A3": 13.5}, "nearest_atom_to_that_site_now_A": 2.37, "Au_to_that_A": 2.54, "over_the_lowest_form_eV": {"r²SCAN": 0.04}}, {"form": "E", "Au": {"height_A": -1.01, "neighbours_A": {"Al": [2.52], "O": [2.53], "Rh": [2.67, 2.68, 2.69, 2.71, 2.71, 2.71, 2.74, 2.8, 2.83]}, "next_atom_beyond_those_A": 3.49, "Voronoi_volume_A3": 14.5, "from_the_nearest_Rh_site_A": 0.11, "Bader_charge_e": -0.38, "moment_muB": 0.0}, "emptiest_Rh_site_before_it_was_emptied": {"height_A": -0.97, "neighbours_A": {"O": [2.33], "Al": [2.54], "Rh": [2.61, 2.61, 2.62, 2.62, 2.66, 2.67, 2.71, 2.84, 2.84]}, "next_atom_beyond_those_A": 3.47, "Voronoi_volume_A3": 13.5}, "nearest_atom_to_that_site_now_A": 2.39, "Au_to_that_A": 4.6, "over_the_lowest_form_eV": {"r²SCAN": 0.15}}, {"form": "F", "Au": {"height_A": -1.01, "neighbours_A": {"O": [2.53], "Al": [2.55], "Rh": [2.66, 2.67, 2.69, 2.7, 2.72, 2.72, 2.75, 2.79, 2.81]}, "next_atom_beyond_those_A": 3.5, "Voronoi_volume_A3": 14.5, "from_the_nearest_Rh_site_A": 0.08, "Bader_charge_e": -0.36, "moment_muB": 0.0}, "emptiest_Rh_site_before_it_was_emptied": {"height_A": -3.13, "neighbours_A": {"Rh": [2.69, 2.69, 2.69, 2.69, 2.69, 2.69, 2.69, 2.69, 2.69, 2.71, 2.71, 2.71]}, "next_atom_beyond_those_A": 3.71, "Voronoi_volume_A3": 13.8}, "nearest_atom_to_that_site_now_A": 2.59, "Au_to_that_A": 4.62, "over_the_lowest_form_eV": {"r²SCAN": 0.86}}], "lowest_form_over_the_lowest_state_of_Au_here_eV": {"r²SCAN": 0.83, "PBEsol": 0.88, "RPBE": 0.69}, "main_hops": [{"hop": 1, "between_forms": ["A", "C"], "atoms_that_move_A": [["Au", 2.42]], "Au_at_the_top": {"height_A": -0.87, "neighbours_A": {"Rh": [2.49, 2.51, 2.55, 2.98, 3.05], "Al": [2.65], "O": [2.65, 2.71]}, "next_atom_beyond_those_A": 3.23, "Voronoi_volume_A3": 17.3, "Bader_charge_e": -0.18, "moment_muB": 0.0}, "top_over_its_two_ends_eV": {"r²SCAN": [1.06, 1.03]}, "top_over_the_lowest_form_eV": {"r²SCAN": 1.06}}, {"hop": 2, "between_forms": ["C", "one that isn't listed"], "atoms_that_move_A": [["Rh", 2.64]], "Rh_at_the_top": {"height_A": -1.88, "neighbours_A": {"Rh": [2.5, 2.51, 2.52, 2.53, 2.73, 2.95, 3.05], "Al": [2.76], "Au": [2.8]}, "next_atom_beyond_those_A": 3.39, "Voronoi_volume_A3": 16.8, "Bader_charge_e": -0.09, "moment_muB": 0.32}, "top_over_the_lowest_form_eV": {"r²SCAN": 1.63}}, {"hop": 3, "between_forms": ["D", "one that isn't listed"], "atoms_that_move_A": [["Rh", 2.64]], "Rh_at_the_top": {"height_A": -1.87, "neighbours_A": {"Rh": [2.5, 2.51, 2.52, 2.53, 2.73, 2.97, 3.04], "Al": [2.75], "Au": [2.8]}, "next_atom_beyond_those_A": 3.39, "Voronoi_volume_A3": 16.8, "Bader_charge_e": -0.09, "moment_muB": 0.35}, "top_over_the_lowest_form_eV": {"r²SCAN": 1.65}}, {"hop": 4, "between_forms": ["D", "B"], "atoms_that_move_A": [["Rh", 2.6]], "Rh_at_the_top": {"height_A": -1.01, "neighbours_A": {"Rh": [2.4, 2.49, 2.74, 2.83], "Au": [2.52], "Al": [2.66], "O": [2.72, 2.72]}, "next_atom_beyond_those_A": 3.29, "Voronoi_volume_A3": 16.7, "Bader_charge_e": 0.1, "moment_muB": 0.6}, "top_over_its_two_ends_eV": {"r²SCAN": [1.62, 1.65]}, "top_over_the_lowest_form_eV": {"r²SCAN": 1.67}}, {"hop": 5, "between_forms": ["F", "E"], "atoms_that_move_A": [["Rh", 2.66]], "Rh_at_the_top": {"height_A": -1.97, "neighbours_A": {"Rh": [2.48, 2.5, 2.5, 2.53, 2.74, 2.78, 2.87, 2.96], "Al": [2.85]}, "next_atom_beyond_those_A": 3.46, "Voronoi_volume_A3": 16.5, "Bader_charge_e": -0.05, "moment_muB": 0.03}, "top_over_its_two_ends_eV": {"r²SCAN": [0.84, 1.55]}, "top_over_the_lowest_form_eV": {"r²SCAN": 1.7}}], "lowest_route_along_[-101]": {"hops_in_a_repeat": 10, "repeat_A": {"[-101]": 4.03, "[1-21]": 2.33}, "highest_hop": 5, "migration_barrier_eV": {"r²SCAN": 1.7, "PBEsol": 1.85, "RPBE": 1.6}}, "lowest_route_along_[1-21]": {"hops_in_a_repeat": 10, "repeat_A": {"[-101]": 4.03, "[1-21]": 2.33}, "highest_hop": 5, "migration_barrier_eV": {"r²SCAN": 1.7, "PBEsol": 1.85, "RPBE": 1.6}}}, {"defect": "Au as an interstitial, or on a site beside an interstitial Rh atom", "not_calculated": "The learned potential put this defect's forms, and any routes that it found, over 1 eV above another's."}], "result": {"in the perfect crystal": {"carried_in_r²SCAN_by": "Au in place of Rh, with one Rh vacancy", "activation_energy_eV": {"r²SCAN": 3.44, "PBEsol": 3.81, "RPBE": 3.19}}, "along [-101]": {"carried_in_r²SCAN_by": "Au in place of Rh, with one Rh vacancy", "activation_energy_eV": {"r²SCAN": 2.53, "PBEsol": 2.73, "RPBE": 2.29}}, "along [1-21]": {"carried_in_r²SCAN_by": "Au in place of Rh, with one Rh vacancy", "activation_energy_eV": {"r²SCAN": 2.53, "PBEsol": 2.73, "RPBE": 2.29}}, "segregation_energy_eV_negative_if_bound": {"r²SCAN": -0.25, "PBEsol": -0.24, "RPBE": -0.29}, "easiest_top_over_the_lowest_state_in_the_perfect_crystal_eV": {"r²SCAN": 2.28, "PBEsol": 2.49, "RPBE": 2.0}, "easiest_direction_less_the_perfect_crystal_eV": {"r²SCAN": -0.91, "PBEsol": -1.08, "RPBE": -0.9}, "agreement": "The methods agree on the sign. In r²SCAN, PBEsol and RPBE the activation energy is lower along the interface. They span 0.18 eV, or 17% of the largest.", "with_the_segregation_energy_counted": {"about": "That difference plus the segregation energy is the change in the activation energy of the flux of Au, while it's dilute and in equilibrium with the perfect crystal. A strongly bound one soon fills its sites, and then gains less.", "easiest_direction_less_the_perfect_crystal_eV": {"r²SCAN": -1.16, "PBEsol": -1.32, "RPBE": -1.19}, "agreement": "The methods agree on the sign. In r²SCAN, PBEsol and RPBE that flux has a lower activation energy along the interface. They span 0.16 eV, or 12% of the largest."}, "log10_rates": {"about": "The common logarithm of (kT/h) exp(−E/kT), per second, with that activation energy as E. The prefactor is assumed, and entropies and correlation are left out, so it may be off by a few powers of ten.", "at_100_C": {"easiest direction": {"r²SCAN": -21.3, "PBEsol": -24.0, "RPBE": -18.0, "spread": 6.0}, "perfect crystal": {"r²SCAN": -33.6, "PBEsol": -38.6, "RPBE": -30.2, "spread": 8.4}}, "at_400_C": {"easiest direction": {"r²SCAN": -5.8, "PBEsol": -7.3, "RPBE": -4.0, "spread": 3.3}, "perfect crystal": {"r²SCAN": -12.6, "PBEsol": -15.4, "RPBE": -10.7, "spread": 4.7}}}}, "structures": {"of": "Au in place of Rh, with one Rh vacancy, at the interface, relaxed in r²SCAN", "cell_A": [[8.0621, 4.6546, 0.0], [-8.0621, 4.6546, 0.0], [0.0, 0.0, 24.9]], "interface_at_z_A": 12.45, "symbols": "O O O Al O O O Al O O O Al O O O Al Rh Rh Rh Rh Rh Rh Rh Rh Rh Rh Rh Rh Al O O O Al Al O O O Al Al O O O Al Al Al O O O Al Al O O O Al Al O O O Al Al Al O O O Al Al O O O Al Al O O O Al Al Al O O O Al Al O O O Al Al O O O Al Al Rh Rh Rh Rh Rh Rh Rh Rh Rh Rh Rh Rh Rh Rh Rh Rh Rh Rh Rh Rh Rh Rh Rh Rh Rh Rh Rh Rh Rh Rh Rh Rh Rh Rh Rh Rh Rh Rh Rh Rh Rh Rh Rh Rh Rh Rh Rh Rh Rh Rh Rh Rh Rh Rh Rh Rh Rh Rh Rh Rh Rh Rh Rh Rh Rh Rh Rh Rh Rh Rh Au", "lowest_form_A": [[1.31, 0.84, 20.36], [2.65, 3.04, 20.36], [0.08, 3.1, 20.36], [-1.34, 2.33, 20.96], [-2.72, 3.17, 20.36], [-1.38, 5.37, 20.36], [-3.95, 5.43, 20.36], [-5.37, 4.66, 20.96], [5.34, 3.17, 20.36], [6.68, 5.37, 20.36], [4.11, 5.43, 20.36], [2.69, 4.66, 20.96], [1.31, 5.5, 20.36], [2.65, 7.69, 20.36], [0.08, 7.76, 20.36], [-1.34, 6.98, 20.96], [1.34, 3.87, 23.28], [0.01, 1.55, 23.28], [2.69, 1.56, 23.28], [-2.7, 6.2, 23.28], [-4.02, 3.88, 23.28], [-1.34, 3.89, 23.28], [5.37, 6.2, 23.28], [4.04, 3.88, 23.28], [6.72, 3.89, 23.28], [1.34, 8.53, 23.28], [0.01, 6.2, 23.28], [2.69, 6.22, 23.28], [-0.02, 0.02, 13.43], [1.38, 3.81, 13.77], [0.01, 1.68, 13.81], [2.55, 1.53, 13.8], [-1.36, 2.34, 14.83], [1.32, 2.33, 15.04], [-1.33, 0.86, 16.01], [-0.08, 3.05, 16.0], [-2.61, 3.06, 16.03], [0.0, -0.01, 16.91], [-1.35, 2.32, 17.41], [0.02, 1.44, 18.2], [2.77, 1.62, 18.18], [1.24, 3.92, 18.18], [1.34, 2.33, 19.24], [0.0, 0.0, 19.49], [-4.01, 2.33, 13.46], [-2.6, 6.11, 13.79], [-4.01, 4.01, 13.79], [-1.5, 3.84, 13.89], [-5.38, 4.66, 14.78], [-2.68, 4.64, 15.06], [-5.37, 3.19, 15.96], [-4.12, 5.39, 15.96], [-6.64, 5.37, 15.96], [-4.04, 2.32, 16.92], [-5.38, 4.65, 17.39], [-4.02, 3.77, 18.19], [-1.26, 3.95, 18.2], [-2.8, 6.24, 18.18], [-2.69, 4.66, 19.24], [-4.03, 2.33, 19.5], [4.03, 2.32, 13.44], [5.42, 6.12, 13.96], [4.05, 4.0, 13.8], [6.59, 3.85, 13.8], [2.66, 4.65, 14.77], [5.36, 4.66, 15.08], [2.68, 3.19, 15.95], [3.91, 5.37, 16.0], [1.41, 5.38, 15.96], [4.02, 2.33, 16.91], [2.68, 4.66, 17.38], [4.04, 3.77, 18.18], [6.8, 3.94, 18.18], [5.27, 6.24, 18.2], [5.37, 4.65, 19.24], [4.03, 2.33, 19.49], [-0.11, 4.6, 13.3], [1.41, 8.45, 13.79], [0.02, 6.28, 13.77], [2.57, 6.18, 13.79], [-1.34, 6.97, 14.77], [1.33, 6.97, 15.02], [-1.34, 5.54, 15.99], [-0.09, 7.71, 15.95], [-2.62, 7.7, 15.97], [-0.0, 4.65, 16.91], [-1.35, 6.97, 17.39], [0.02, 6.1, 18.18], [2.76, 6.28, 18.19], [1.24, 8.57, 18.18], [1.34, 6.98, 19.24], [0.0, 4.66, 19.49], [-1.34, 0.79, 0.54], [-2.67, 3.1, 0.54], [-0.0, 3.1, 0.54], [0.01, 0.01, 2.71], [-1.33, 2.34, 2.73], [1.36, 2.33, 2.71], [-2.67, 1.56, 4.92], [0.02, 1.56, 4.92], [2.71, 1.56, 4.93], [-1.32, 0.78, 7.11], [-2.67, 3.12, 7.11], [0.02, 3.12, 7.12], [0.01, 0.02, 9.34], [-1.3, 2.38, 9.25], [1.35, 2.35, 9.3], [0.05, 1.66, 11.47], [2.63, 1.53, 11.49], [-5.37, 3.12, 0.54], [-6.7, 5.43, 0.54], [-4.04, 5.43, 0.54], [-4.02, 2.34, 2.71], [-5.36, 4.66, 2.73], [-2.68, 4.66, 2.71], [-6.7, 3.89, 4.93], [-4.02, 3.89, 4.92], [-1.33, 3.89, 4.92], [-5.36, 3.12, 7.13], [-6.7, 5.44, 7.13], [-4.02, 5.44, 7.12], [-4.03, 2.36, 9.27], [-5.36, 4.68, 9.32], [-2.64, 4.65, 9.32], [-6.62, 3.86, 11.51], [-3.99, 4.0, 11.48], [2.7, 3.12, 0.54], [1.36, 5.43, 0.54], [4.03, 5.43, 0.54], [4.04, 2.33, 2.71], [2.7, 4.66, 2.73], [5.38, 4.66, 2.71], [1.36, 3.89, 4.92], [4.04, 3.89, 4.92], [6.74, 3.89, 4.93], [2.71, 3.12, 7.13], [1.36, 5.44, 7.13], [4.05, 5.44, 7.12], [4.05, 2.33, 9.33], [2.71, 4.68, 9.31], [5.4, 4.65, 9.24], [1.42, 3.86, 11.48], [4.05, 3.93, 11.49], [6.67, 3.85, 11.48], [-1.34, 5.45, 0.54], [-2.67, 7.75, 0.54], [-0.01, 7.76, 0.54], [0.01, 4.66, 2.71], [-1.33, 6.99, 2.73], [1.35, 6.99, 2.71], [-2.67, 6.22, 4.93], [0.01, 6.22, 4.92], [2.69, 6.21, 4.93], [-1.32, 5.44, 7.13], [-2.67, 7.76, 7.12], [0.02, 7.77, 7.13], [0.0, 4.66, 9.34], [-1.33, 6.98, 9.32], [1.36, 6.99, 9.3], [-2.56, 6.13, 11.49], [0.02, 6.3, 11.48], [2.63, 6.18, 11.49], [-2.59, 1.65, 11.46]], "top_of_the_easiest_route_A": [[1.31, 0.84, 20.36], [2.65, 3.04, 20.36], [0.08, 3.1, 20.36], [-1.34, 2.33, 20.96], [-2.72, 3.17, 20.36], [-1.38, 5.37, 20.36], [-3.95, 5.43, 20.36], [-5.37, 4.66, 20.96], [5.34, 3.17, 20.36], [6.68, 5.37, 20.36], [4.11, 5.43, 20.36], [2.69, 4.66, 20.96], [1.31, 5.5, 20.36], [2.65, 7.69, 20.36], [0.08, 7.76, 20.36], [-1.34, 6.98, 20.96], [1.34, 3.87, 23.28], [0.01, 1.55, 23.28], [2.69, 1.56, 23.28], [-2.7, 6.2, 23.28], [-4.02, 3.88, 23.28], [-1.34, 3.89, 23.28], [5.37, 6.2, 23.28], [4.04, 3.88, 23.28], [6.72, 3.89, 23.28], [1.34, 8.53, 23.28], [0.01, 6.2, 23.28], [2.69, 6.22, 23.28], [-0.03, 0.03, 13.42], [1.43, 3.77, 13.91], [0.01, 1.69, 13.81], [2.54, 1.51, 13.79], [-1.34, 2.35, 14.82], [1.33, 2.35, 15.06], [-1.33, 0.88, 16.01], [-0.1, 3.05, 16.01], [-2.6, 3.08, 16.0], [0.0, -0.0, 16.92], [-1.34, 2.33, 17.4], [0.02, 1.44, 18.2], [2.77, 1.62, 18.19], [1.24, 3.92, 18.19], [1.34, 2.33, 19.24], [0.0, 0.0, 19.49], [-4.04, 2.3, 13.46], [-2.63, 6.13, 13.8], [-4.01, 3.98, 13.8], [-1.42, 3.88, 13.8], [-5.39, 4.65, 14.78], [-2.68, 4.66, 15.04], [-5.37, 3.2, 15.96], [-4.13, 5.39, 15.96], [-6.64, 5.38, 15.97], [-4.03, 2.33, 16.92], [-5.38, 4.66, 17.39], [-4.02, 3.78, 18.19], [-1.26, 3.95, 18.2], [-2.79, 6.24, 18.18], [-2.69, 4.66, 19.24], [-4.03, 2.33, 19.49], [3.99, 2.35, 13.47], [5.42, 6.14, 13.97], [4.05, 4.02, 13.82], [6.58, 3.85, 13.81], [2.67, 4.65, 14.81], [5.37, 4.67, 15.08], [2.7, 3.19, 16.0], [3.92, 5.38, 16.01], [1.42, 5.39, 16.0], [4.03, 2.33, 16.92], [2.69, 4.66, 17.4], [4.05, 3.77, 18.2], [6.8, 3.94, 18.19], [5.27, 6.25, 18.19], [5.38, 4.66, 19.24], [4.03, 2.33, 19.49], [0.1, 4.58, 13.26], [1.4, 8.44, 13.8], [0.01, 6.26, 13.78], [2.54, 6.16, 13.8], [-1.35, 6.97, 14.77], [1.33, 6.97, 15.04], [-1.34, 5.54, 15.98], [-0.09, 7.71, 15.96], [-2.61, 7.7, 15.98], [-0.0, 4.66, 16.91], [-1.35, 6.98, 17.38], [0.02, 6.1, 18.19], [2.77, 6.28, 18.2], [1.24, 8.57, 18.18], [1.34, 6.98, 19.24], [0.0, 4.66, 19.49], [-1.34, 0.79, 0.54], [-2.68, 3.09, 0.54], [-0.01, 3.1, 0.54], [-0.0, 0.01, 2.71], [-1.34, 2.33, 2.72], [1.35, 2.33, 2.7], [-2.68, 1.56, 4.91], [-0.0, 1.55, 4.91], [2.68, 1.55, 4.91], [-1.33, 0.78, 7.12], [-2.66, 3.12, 7.12], [0.01, 3.12, 7.1], [0.0, -0.01, 9.32], [-1.25, 2.44, 9.27], [1.39, 2.26, 9.22], [0.02, 1.76, 11.44], [2.58, 1.56, 11.47], [-5.37, 3.11, 0.54], [-6.71, 5.42, 0.54], [-4.04, 5.42, 0.54], [-4.04, 2.32, 2.72], [-5.38, 4.65, 2.72], [-2.69, 4.65, 2.7], [-6.72, 3.87, 4.92], [-4.03, 3.88, 4.91], [-1.35, 3.88, 4.91], [-5.38, 3.09, 7.12], [-6.72, 5.41, 7.09], [-4.03, 5.42, 7.12], [-4.05, 2.33, 9.22], [-5.38, 4.63, 9.3], [-2.67, 4.65, 9.31], [-6.71, 3.88, 11.5], [-4.14, 4.0, 11.5], [-1.59, 3.87, 11.59], [2.69, 3.11, 0.54], [1.35, 5.42, 0.54], [4.02, 5.42, 0.54], [4.04, 2.32, 2.72], [2.69, 4.65, 2.72], [5.38, 4.66, 2.7], [1.34, 3.88, 4.92], [4.03, 3.88, 4.9], [6.72, 3.88, 4.92], [2.69, 3.1, 7.09], [1.33, 5.41, 7.12], [4.04, 5.44, 7.08], [4.04, 2.32, 9.32], [2.75, 4.65, 9.23], [5.39, 4.63, 9.22], [0.62, 4.26, 10.48], [3.92, 3.92, 11.46], [6.58, 3.9, 11.47], [-1.34, 5.44, 0.54], [-2.68, 7.75, 0.54], [-0.01, 7.75, 0.54], [0.0, 4.65, 2.71], [-1.34, 6.98, 2.73], [1.34, 6.98, 2.7], [-2.69, 6.2, 4.92], [-0.01, 6.2, 4.92], [2.68, 6.2, 4.91], [-1.32, 5.42, 7.15], [-2.68, 7.74, 7.1], [-0.01, 7.73, 7.14], [-1.34, 6.95, 9.31], [1.29, 6.89, 9.31], [-2.69, 6.2, 11.49], [-0.09, 6.43, 11.56], [2.47, 6.08, 11.47], [-2.77, 1.55, 11.43]]}, "run_times": ["search for forms and paths on the learned potential PET-MAD, 15 runs (107 to 164 atoms): 2 to 3,060 s each on 8 vCPUs (AMD EPYC, Intel Xeon).", "search for forms and paths on the learned potential PET-MAD, 2 runs (163 to 165 atoms): 752 to 9,274 s each on 16 vCPUs (AMD EPYC).", "force constants on the learned potential PET-MAD, from which DFT's optimiser starts, 9 runs (163 to 164 atoms): 66 to 160 s each on 8 vCPUs (AMD EPYC, Intel Xeon).", "r²SCAN relaxations of forms, paths and saddles in the DFT code, 12 runs (163 to 164 atoms): 13 to 78 s each on one H100.", "r²SCAN single point, with a search for lower electronic states, in the DFT code, 17 runs (107 to 164 atoms): 40 to 120 s each on one H100.", "PBEsol stresses of the perfect crystal, for its lattice, in the DFT code (1 atoms): 6 s on 16 vCPUs (AMD EPYC).", "PBEsol single point, with a search for lower electronic states, in the DFT code, 9 runs (107 to 164 atoms): 22 to 36 s each on one H100.", "RPBE stresses of the perfect crystal, for its lattice, in the DFT code (1 atoms): 5 s on 16 vCPUs (AMD EPYC).", "RPBE single point, with a search for lower electronic states, in the DFT code, 9 runs (107 to 164 atoms): 24 to 43 s each on one H100.", "r²SCAN single point, with a search for lower electronic states, in the DFT code, 2 runs (108 to 164 atoms): 37 to 96 s each on one H200.", "PBEsol single point, with a search for lower electronic states, in the DFT code (164 atoms): 34 s on one H200.", "RPBE single point, with a search for lower electronic states, in the DFT code (164 atoms): 40 s on one H200.", "r²SCAN relaxations of forms, paths and saddles in the DFT code, 5 runs (107 to 108 atoms): 294 to 668 s each on 8 vCPUs (AMD EPYC 9755)."]}